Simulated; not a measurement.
{"material": "P4/mbm Hf₃Ge₂(110) on P6₃/mmc GaSe(0001)", "family": "metals on semiconductors and insulators", "design": {"substrate": "GaSe P6_3/mmc", "film": "Hf3Ge2", "fit": 1}, "method": "One abrupt interface between two stoichiometric slabs in vacuum, at 0 K, with the film strained to the substrate. Indices are on the axes of each space group's standard setting. Each crystal was relaxed beforehand in r²SCAN+rVV10 in VASP. The learned potential PET-MAD ranked its faces and endings, and with D3 chose the arrangement, and but for magnetic metals and some other magnets set the film's thinning and inner displacements and each slab's far face, which DFT holds as they are. r²SCAN+rVV10 in our DFT code (PAW, 480 eV, dipole correction) relaxed up to 6 Å on each side of the interface, and the same atoms of each slab alone, for up to three pairs of endings. The values are those of the pair with the highest work of separation less the cost of its two cuts, which is the potential's less what the bare slabs gain in DFT. Band edges are those of the unstrained bulk crystals in HSE06, plus any spin–orbit shift from r²SCAN in VASP, lined up by the atoms' potentials in each slab's middle, and followed to the interface along any field there.", "check_against_measurements": {"summary": "The barriers were compared with published measurements on 249 pairs, whatever face was measured and with a pair's two barriers related by its measured gap, and were 0.45 eV off for electrons and 0.53 for holes (root mean square), with the largest misses on wide gaps. Their differences between two substrates under one metal beat predicting none, though for electrons only narrowly without the gaps of over 5 eV, but those between two metals on one substrate didn't: they were 0.44 eV off against 0.38, though 70% of those measured at 0.2 eV or more had the right sign. The works were compared with those of 62 pairs, mostly from liquid drops on ceramics or glass and then raised by 28% (the median by which the solid metals' calculated surface energies exceed their liquids' measured surface tensions), and were 0.76 J/m² too high on average, most of all on nitrides, SiC and diamond, and their differences were worse than predicting none (1.04 against 0.54 J/m²). The dipole is unchecked. Where two metals' barriers were calculated to differ by 0.65 eV or more, the measured difference was typically a third of that, so a ranking of metals is the calculation's, and may not hold in real contacts. The 25 electron barriers that were calculated at 0.6 eV or less, with 1.5 eV or more for holes, were 0.5 eV too low on average. About a fifth of the library was added after this comparison: most of its magnets, ordered alloys and semimetals, every crystal of over 24 atoms, and those with Pr, Nd or a noble gas. Eleven electron barriers with those metals, seven of them Cr's, were then 0.77 eV off, or 0.43 without Cr on BN, which was 2.2 eV too low. Three more were stopped unfinished.", "properties": {"electron barrier": {"bar": "missed, with an error in a change of substrate of 0.63 eV, against a bar of 0.40 and 1.31 for predicting no change", "least_change_taken_as_resolved": "0.65 eV"}, "hole barrier": {"bar": "missed, with an error in a change of substrate of 0.80 eV, against a bar of 0.40 and 1.71 for predicting no change", "least_change_taken_as_resolved": "0.8 eV"}}, "failed": {"a barrier's change between two metals on one substrate": "an error of 0.44 eV, against a bar of 0.40 and 0.38 for predicting no change", "work of separation": "an error in a change of 1.04 J/m², against a bar of 0.45 and 0.54 for predicting no change"}}, "known_limit": "Against measurements of liquid metals on crystals with a gap, this method's works of separation did worse than predicting no change. They are those of ideal, clean faces, and can be many times the measured ones, above all on diamond, SiC and nitrides.", "warnings": ["Nothing tests how far the two crystals would react in time, or whether this interface could be grown. Other faces, endings or oxygen contents can give very different values."], "caution": "Some of these results are doubtful; see the notes after them.", "substrate": {"formula": "GaSe", "space_group": "P6_3/mmc", "lattice_lengths_A": [3.757, 3.757, 16.024], "face": "(0001)", "cells_in_the_ending": 1, "outer_planes_before_relaxing": "Se, Ga at 1.2 Å", "on_the_relaxed_bare_face": "each element's outermost atom lies at a depth of 0.0 Å for Se and 1.2 Å for Ga", "hse06_gap_eV": 1.79, "r2scan_rvv10_gap_without_spin_orbit_coupling_eV": 1.41, "spin_orbit_coupling_included": true, "bare_ionisation_energy_eV": 5.44, "bare_electron_affinity_eV": 3.64}, "film": {"formula": "Hf3Ge2", "space_group": "P4/mbm", "lattice_lengths_A": [7.088, 7.088, 3.684], "face": "(110)", "cells_in_the_ending": 1, "outer_planes_before_relaxing": "Ge, Hf at 0.4 Å, Hf₂ at 1.2 Å, Hf at 2.0 Å", "on_the_relaxed_bare_face": "each element's outermost atom lies at a depth of 0.0 Å for Ge and 0.5 Å for Hf", "note": "The lattice lengths are the unstrained crystal's, and the bare levels the strained film's.", "bare_work_function_eV": 4.45}, "fit": "2 cells of Hf₃Ge₂(110) on 6 of GaSe(0001), with [001] along [11-20], in 73.4 Å² and 132 atoms; the film is strained by +2.0% and −2.6% in the plane and +0.6% along its normal", "values": {"electron_barrier_eV": 1.37, "hole_barrier_eV": 0.42, "work_of_separation_J_per_m2": 1.29, "shortest_distance_across_A": 2.44, "interface_dipole_eV": -0.57}, "standard_errors": {}, "definitions": {"electron_barrier_eV": "The substrate's conduction edge less the Fermi level.", "hole_barrier_eV": "The Fermi level less the substrate's valence edge.", "work_of_separation_J_per_m2": "The energy to part the interface into two relaxed slabs, with the film still strained.", "shortest_distance_across_A": "The shortest distance between an atom of the substrate and one of the film.", "interface_dipole_eV": "How far joining raises the film's levels against the substrate's, from where a common vacuum level puts them."}, "search": ["the learned potential PET-MAD, with D3's dispersion, relaxed 32 placings of 3 pairs of endings, and has a work of separation of 1.25 J/m² for this one", "GaSe ends, before relaxing and in one cell of its face, in Se, Ga at 1.2 Å", "Hf₃Ge₂ ends, before relaxing and in one cell of its face, in Ge, Hf at 0.4 Å, Hf₂ at 1.2 Å, Hf at 2.0 Å"], "other_endings": ["in the same DFT with Hf₃Ge₂ ending in Hf₂Ge₂, Ge at 1.3 Å, Hf at 1.7 Å, Hf₂ at 2.5 Å, which ranks 0.69 J/m² behind: electron barrier 0.28 eV, hole barrier 1.51 eV, dipole +0.38 eV and work of separation 0.62 J/m², with a bare work function of 4.30 eV for Hf₃Ge₂ and Hf–Se nearest across (its joined cell's furthest atom, of Ge, moved 0.19 Å; less sure, for charge in r²SCAN's own bands)", "in the same DFT with Hf₃Ge₂ ending in HfGe, Ge at 1.3 Å, Hf at 1.7 Å, Hf₂ at 2.5 Å (the cut goes through a plane of Hf₂Ge₂, and leaves it partly filled, with HfGe), which ranks 0.77 J/m² behind: electron barrier 0.38 eV, hole barrier 1.41 eV, dipole +0.25 eV and work of separation 0.45 J/m², with a bare work function of 4.27 eV for Hf₃Ge₂ and Hf–Se nearest across (its joined cell's furthest atom, of Hf, moved 0.21 Å)"], "bonding": "shortest distance across 2.44 Å (Ge–Se, the film's atom first); contacts within 1.17 times their covalent radii and 0.7 Å of both atoms' shortest: Ge–Se 2.7 per nm² at 2.44–2.47 Å, Hf–Se 16.4 per nm² at 2.58–2.93 Å", "structure": {"cell_A": [[3.757, 0.0, 0.0], [0.0, 19.525, 0.0], [0.0, 0.0, 50.4]], "symbols": "Se Ga Ga Se Se Ga Ga Se Se Ga Ga Se Se Ga Ga Se Se Ga Ga Se Se Ga Ga Se Se Ga Ga Se Se Ga Ga Se Se Ga Ga Se Se Ga Ga Se Se Ga Ga Se Se Ga Ga Se Se Ga Ga Se Se Ga Ga Se Se Ga Ga Se Se Ga Ga Se Se Ga Ga Se Se Ga Ga Se Hf Hf Ge Ge Ge Hf Hf Hf Hf Ge Hf Hf Ge Ge Ge Hf Hf Hf Hf Ge Hf Hf Ge Ge Ge Hf Hf Hf Hf Ge Hf Hf Ge Ge Ge Hf Hf Hf Hf Ge Hf Hf Ge Ge Ge Hf Hf Hf Hf Ge Hf Hf Ge Ge Ge Hf Hf Hf Hf Ge", "substrate_atoms": 72, "positions_from_the_learned_potential_A": [[3.76, 2.17, 6.9], [1.88, 1.09, 8.07], [1.88, 1.08, 10.51], [3.76, 2.17, 11.67], [1.88, 1.08, 14.93], [3.76, 2.17, 16.09], [3.76, 2.17, 18.52], [1.88, 1.08, 19.68], [3.76, 2.17, 22.94], [1.84, 1.11, 24.11], [2.63, 1.49, 26.46], [1.2, 1.56, 28.61], [1.88, 5.43, 6.9], [3.76, 4.34, 8.07], [0.0, 4.34, 10.51], [1.88, 5.42, 11.67], [3.76, 4.34, 14.93], [1.88, 5.42, 16.09], [1.88, 5.42, 18.52], [3.76, 4.34, 19.68], [1.88, 5.42, 22.94], [3.74, 4.33, 24.09], [3.27, 3.89, 26.44], [1.34, 5.21, 27.36], [3.76, 8.68, 6.9], [1.88, 7.6, 8.07], [1.88, 7.59, 10.51], [3.76, 8.68, 11.67], [1.88, 7.59, 14.93], [3.76, 8.68, 16.09], [3.76, 8.68, 18.52], [1.88, 7.59, 19.68], [3.76, 8.68, 22.94], [1.9, 7.55, 24.12], [2.28, 8.35, 26.44], [2.89, 7.97, 28.87], [1.88, 11.94, 6.9], [3.76, 10.85, 8.07], [0.0, 10.85, 10.51], [1.88, 11.93, 11.67], [3.76, 10.85, 14.93], [1.88, 11.93, 16.09], [1.88, 11.93, 18.52], [3.76, 10.85, 19.68], [1.88, 11.93, 22.94], [0.0, 10.87, 24.14], [0.44, 10.03, 26.41], [1.26, 11.56, 28.34], [3.76, 15.19, 6.9], [1.88, 14.1, 8.07], [1.88, 14.1, 10.51], [3.76, 15.19, 11.67], [1.88, 14.1, 14.93], [3.76, 15.19, 16.09], [3.76, 15.19, 18.52], [1.88, 14.1, 19.68], [3.76, 15.19, 22.94], [1.9, 14.03, 24.09], [1.95, 13.68, 26.56], [0.13, 14.96, 27.43], [1.88, 18.44, 6.9], [3.76, 17.36, 8.07], [0.0, 17.35, 10.51], [1.88, 18.44, 11.67], [0.0, 17.36, 14.93], [1.88, 18.44, 16.09], [1.88, 18.44, 18.52], [0.0, 17.36, 19.68], [1.88, 18.44, 22.94], [0.0, 17.39, 24.18], [3.38, 18.6, 26.39], [3.02, 17.78, 28.8], [2.98, 18.07, 43.22], [2.98, 2.1, 43.22], [1.11, 16.23, 43.49], [1.1, 13.71, 43.5], [1.11, 0.32, 42.29], [2.99, 14.97, 41.84], [1.11, 2.75, 40.91], [1.11, 17.42, 40.91], [2.99, 0.33, 40.17], [1.11, 14.97, 39.76], [2.99, 13.3, 38.42], [2.99, 16.63, 38.41], [1.11, 1.6, 38.41], [1.11, 18.58, 38.41], [1.11, 14.97, 37.1], [2.99, 0.33, 36.68], [1.11, 17.41, 35.89], [1.11, 2.77, 35.89], [2.99, 14.97, 35.1], [1.12, 0.32, 34.71], [2.99, 18.18, 33.39], [3.01, 1.98, 33.41], [1.1, 16.25, 33.35], [1.09, 13.68, 33.4], [1.14, 0.29, 32.09], [2.93, 14.93, 31.72], [1.17, 2.8, 30.92], [1.12, 17.4, 30.75], [3.04, 0.44, 30.2], [1.0, 14.95, 29.73], [2.98, 8.31, 43.22], [2.98, 11.86, 43.22], [1.11, 6.46, 43.49], [1.1, 3.95, 43.5], [1.11, 10.09, 42.29], [2.99, 5.2, 41.84], [1.11, 12.51, 40.91], [1.11, 7.66, 40.91], [2.99, 10.09, 40.17], [1.11, 5.21, 39.76], [2.99, 3.54, 38.42], [2.99, 6.87, 38.41], [1.11, 11.36, 38.41], [1.11, 8.82, 38.41], [1.11, 5.21, 37.1], [2.99, 10.09, 36.68], [1.11, 7.65, 35.89], [1.11, 12.53, 35.89], [2.99, 5.21, 35.1], [1.11, 10.09, 34.68], [2.99, 8.45, 33.33], [2.98, 11.74, 33.37], [1.12, 6.51, 33.36], [1.13, 3.94, 33.41], [1.12, 10.09, 31.96], [3.01, 5.18, 31.71], [1.08, 12.58, 30.86], [1.07, 7.67, 30.76], [3.0, 10.32, 30.0], [1.14, 5.17, 29.77]], "relaxed_positions_A": [[3.76, 2.17, 6.9], [1.88, 1.09, 8.07], [1.88, 1.08, 10.51], [3.76, 2.17, 11.67], [1.88, 1.08, 14.93], [3.76, 2.17, 16.09], [3.76, 2.17, 18.52], [1.88, 1.08, 19.68], [3.76, 2.17, 22.94], [1.83, 1.11, 24.11], [2.63, 1.44, 26.45], [1.17, 1.55, 28.61], [1.88, 5.43, 6.9], [3.76, 4.34, 8.07], [0.0, 4.34, 10.51], [1.88, 5.42, 11.67], [3.76, 4.34, 14.93], [1.88, 5.42, 16.09], [1.88, 5.42, 18.52], [3.76, 4.34, 19.68], [1.88, 5.42, 22.94], [3.74, 4.34, 24.07], [3.23, 3.88, 26.42], [1.32, 5.21, 27.33], [3.76, 8.68, 6.9], [1.88, 7.6, 8.07], [1.88, 7.59, 10.51], [3.76, 8.68, 11.67], [1.88, 7.59, 14.93], [3.76, 8.68, 16.09], [3.76, 8.68, 18.52], [1.88, 7.59, 19.68], [3.76, 8.68, 22.94], [1.9, 7.56, 24.12], [2.18, 8.35, 26.44], [2.9, 7.96, 28.85], [1.88, 11.94, 6.9], [3.76, 10.85, 8.07], [0.0, 10.85, 10.51], [1.88, 11.93, 11.67], [3.76, 10.85, 14.93], [1.88, 11.93, 16.09], [1.88, 11.93, 18.52], [3.76, 10.85, 19.68], [1.88, 11.93, 22.94], [0.0, 10.9, 24.13], [0.38, 10.12, 26.45], [1.26, 11.54, 28.42], [3.76, 15.19, 6.9], [1.88, 14.1, 8.07], [1.88, 14.1, 10.51], [3.76, 15.19, 11.67], [1.88, 14.1, 14.93], [3.76, 15.19, 16.09], [3.76, 15.19, 18.52], [1.88, 14.1, 19.68], [3.76, 15.19, 22.94], [1.91, 14.04, 24.07], [2.18, 13.64, 26.51], [0.36, 14.95, 27.38], [1.88, 18.44, 6.9], [3.76, 17.36, 8.07], [0.0, 17.35, 10.51], [1.88, 18.44, 11.67], [0.0, 17.36, 14.93], [1.88, 18.44, 16.09], [1.88, 18.44, 18.52], [0.0, 17.36, 19.68], [1.88, 18.44, 22.94], [0.01, 17.39, 24.19], [3.44, 18.58, 26.44], [3.0, 17.72, 28.79], [2.97, 18.06, 43.25], [2.97, 2.08, 43.25], [1.09, 16.21, 43.52], [1.09, 13.69, 43.53], [1.09, 0.31, 42.32], [2.97, 14.95, 41.87], [1.09, 2.74, 40.94], [1.1, 17.41, 40.94], [2.97, 0.31, 40.2], [1.1, 14.95, 39.78], [2.98, 13.29, 38.44], [2.98, 16.62, 38.44], [1.1, 1.58, 38.44], [1.1, 18.56, 38.44], [1.1, 14.95, 37.13], [2.98, 0.31, 36.71], [1.1, 17.39, 35.92], [1.1, 2.75, 35.92], [2.98, 14.95, 35.13], [1.1, 0.3, 34.71], [2.98, 18.16, 33.36], [2.99, 1.97, 33.38], [1.09, 16.23, 33.4], [1.09, 13.68, 33.43], [1.12, 0.27, 32.09], [2.94, 14.91, 31.74], [1.14, 2.78, 30.94], [1.1, 17.37, 30.79], [3.0, 0.37, 30.18], [1.0, 14.91, 29.76], [2.97, 8.3, 43.25], [2.97, 11.85, 43.25], [1.09, 6.45, 43.52], [1.09, 3.93, 43.53], [1.09, 10.07, 42.32], [2.97, 5.19, 41.87], [1.09, 12.5, 40.94], [1.1, 7.65, 40.94], [2.97, 10.07, 40.2], [1.1, 5.19, 39.78], [2.98, 3.53, 38.44], [2.98, 6.86, 38.44], [1.1, 11.34, 38.44], [1.1, 8.8, 38.44], [1.1, 5.19, 37.13], [2.98, 10.07, 36.71], [1.1, 7.63, 35.92], [1.1, 12.52, 35.92], [2.98, 5.19, 35.13], [1.1, 10.07, 34.7], [2.98, 8.42, 33.33], [2.98, 11.74, 33.37], [1.11, 6.48, 33.39], [1.11, 3.92, 33.43], [1.11, 10.06, 32.03], [3.0, 5.16, 31.73], [1.09, 12.55, 30.9], [1.07, 7.63, 30.79], [3.0, 10.23, 30.1], [1.1, 5.13, 29.76]], "largest_force_eV_per_A": 0.028}, "notes_on_the_results": {"warnings": ["The joined cell has rearranged, moving an atom of Se in GaSe by 1.7 Å, and another search could end elsewhere.", "The crystals have begun to react or mix, and the values include that. These atoms have lost at least half of their shortest bonds to their own crystal, and are bonded to the other: 2 Se of GaSe (from Ga to Hf)."]}, "run_times": ["structure search with the learned potential PET-MAD and D3 (132 atoms): 204 s on 16 vCPUs (AMD EPYC).", "r²SCAN+rVV10 potentials and edges of a bulk crystal in our DFT code (8 atoms): 7 s on 16 vCPUs (Intel Xeon).", "HSE06 band edges of a bulk crystal in our DFT code (8 atoms): 7 s on 16 vCPUs (AMD EPYC).", "r²SCAN+rVV10 relaxation of a slab in our DFT code, 7 runs (60 to 132 atoms): 212 to 2,243 s each on 16 vCPUs (Intel Xeon).", "r²SCAN+rVV10 single point of a slab in our DFT code, 3 runs (132 atoms): 239 to 341 s each on 60 vCPUs (AMD EPYC, Intel Xeon).", "r²SCAN+rVV10 single point of a slab in our DFT code, 4 runs (60 to 72 atoms): 102 to 303 s each on 16 vCPUs (AMD EPYC, Intel Xeon)."]}